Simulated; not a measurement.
{"material": "P2₁/c ZnAs₂(100) on Pnma Sb₂Se₃(101)", "family": "junctions of semiconductors and insulators", "design": {"substrate": "Sb2Se3", "film": "ZnAs2", "fit": 1}, "method": "One abrupt interface between two stoichiometric slabs in vacuum, at 0 K, with the film strained to the substrate. Indices are on the axes of each space group's standard setting. Each crystal was relaxed beforehand in r²SCAN+rVV10 in VASP. The learned potential PET-MAD ranked its faces and endings, and with D3 chose the arrangement, and but for magnetic metals and some other magnets set the film's thinning and inner displacements and each slab's far face, which DFT holds as they are. r²SCAN+rVV10 in our DFT code (PAW, 480 eV, dipole correction) relaxed up to 6 Å on each side of the interface, and the same atoms of each slab alone, for up to three pairs of endings. The values are those of the pair with the highest work of separation less the cost of its two cuts, which is the potential's less what the bare slabs gain in DFT. Band edges are those of the unstrained bulk crystals in HSE06, plus any spin–orbit shift from r²SCAN in VASP, lined up by the atoms' potentials in each slab's middle, and followed to the interface along any field there.", "check_against_measurements": {"summary": "The valence offsets were compared with published measurements on 103 pairs, whatever face was measured, and the conduction offsets on 40, many of them derived from measured gaps. They were 0.91 and 0.93 eV off (root mean square). Half of the valence offsets were within 0.38 eV, but 19 missed by over 1 eV, and the worst by 3.9 eV. Sorted afterwards, those with a face that is said to be made neutral by a partly filled plane, or with a warning of a field, did no better than predicting no change, and those with a gap of over 6 eV were about 1.2 eV off. The work and the dipole are unchecked. About a fifth of the library was added after this comparison: most of its magnets, ordered alloys and semimetals, every crystal of over 24 atoms, and those with Pr, Nd or a noble gas.", "properties": {"valence offset": {"bar": "missed, with a mean error in a change of 0.92 eV, against a bar of 0.35 and 1.76 for predicting no change", "least_change_taken_as_resolved": "0.95 eV"}, "conduction offset": {"bar": "missed, with a mean error in a change of 0.70 eV, against a bar of 0.35 and 1.42 for predicting no change", "least_change_taken_as_resolved": "0.95 eV"}}}, "warnings": ["Nothing tests how far the two crystals would react in time, or whether this interface could be grown. Other faces, endings or oxygen contents can give very different values."], "caution": "Some of these results are doubtful; see the notes after them.", "substrate": {"formula": "Sb2Se3", "space_group": "Pnma", "lattice_lengths_A": [11.993, 3.991, 11.636], "face": "(101)", "cells_in_the_ending": 1, "outer_planes_before_relaxing": "Se, Se at 1.4 Å, Sb at 1.8 Å, SbSe at 2.2 Å", "on_the_relaxed_bare_face": "each element's outermost atom lies at a depth of 0.0 Å for Se and 1.7 Å for Sb", "hse06_gap_eV": 1.34, "r2scan_rvv10_gap_without_spin_orbit_coupling_eV": 1.12, "spin_orbit_coupling_included": true, "bare_ionisation_energy_eV": 5.89, "bare_electron_affinity_eV": 4.55}, "film": {"formula": "ZnAs2", "space_group": "P2_1/c", "lattice_lengths_A": [9.262, 7.651, 7.978], "face": "(100)", "cells_in_the_ending": 1, "outer_planes_before_relaxing": "Zn₂As₂, As₄ at 1.3 Å, Zn₂As₂ at 2.8 Å", "on_the_relaxed_bare_face": "each element's outermost atom lies at a depth of 0.0 Å for As and 0.6 Å for Zn", "note": "The lattice lengths are the unstrained crystal's, and the bare levels the strained film's.", "hse06_gap_eV": 0.88, "r2scan_rvv10_gap_without_spin_orbit_coupling_eV": 0.49, "spin_orbit_coupling_included": true, "bare_ionisation_energy_eV": 4.66, "bare_electron_affinity_eV": 3.78}, "fit": "2 cells of ZnAs₂(100) on 2 of Sb₂Se₃(101), with [010] along [010], in 133.4 Å² and 264 atoms; the film is strained by +4.7% and +4.3% in the plane and −3.9% along its normal", "values": {"valence_offset_eV": 0.92, "conduction_offset_eV": 0.46, "work_of_separation_J_per_m2": 0.39, "shortest_distance_across_A": 2.51, "interface_dipole_eV": -0.32, "alignment": "staggered (type II), with the lower conduction edge in Sb₂Se₃ and the higher valence edge in ZnAs₂"}, "standard_errors": {}, "definitions": {"valence_offset_eV": "The film's valence edge less the substrate's.", "conduction_offset_eV": "The film's conduction edge less the substrate's.", "work_of_separation_J_per_m2": "The energy to part the interface into two relaxed slabs, with the film still strained.", "shortest_distance_across_A": "The shortest distance between an atom of the substrate and one of the film.", "interface_dipole_eV": "How far joining raises the film's levels against the substrate's, from where a common vacuum level puts them."}, "search": ["the learned potential PET-MAD, with D3's dispersion, relaxed 32 placings, and has a work of separation of 0.40 J/m² for this one", "Sb₂Se₃ ends, before relaxing and in one cell of its face, in Se, Se at 1.4 Å, Sb at 1.8 Å, SbSe at 2.2 Å", "ZnAs₂ ends, before relaxing and in one cell of its face, in Zn₂As₂, As₄ at 1.3 Å, Zn₂As₂ at 2.8 Å"], "other_endings": [], "bonding": "shortest distance across 2.51 Å (Zn–Se, the film's atom first); contacts within 1.17 times their covalent radii and 0.7 Å of both atoms' shortest: Zn–Se 2.2 per nm² at 2.51–2.66 Å, As–Sb 0.7 per nm² at 2.71 Å", "structure": {"cell_A": [[7.983, 0.0, 0.0], [0.0, 16.71, 0.0], [0.0, 0.0, 64.8]], "symbols": "Se Se Sb Se Sb Sb Se Sb Se Se Se Se Sb Se Sb Sb Se Sb Se Se Se Se Sb Se Sb Sb Se Sb Se Se Se Se Sb Se Sb Sb Se Sb Se Se Se Se Sb Se Sb Sb Se Sb Se Se Se Se Sb Se Sb Sb Se Sb Se Se Se Se Sb Se Sb Sb Se Sb Se Se Se Se Sb Se Sb Sb Se Sb Se Se Se Se Sb Se Sb Sb Se Sb Se Se Se Se Sb Se Sb Sb Se Sb Se Se Se Se Sb Se Sb Sb Se Sb Se Se Se Se Sb Se Sb Sb Se Sb Se Se Zn Zn As As As As As As Zn Zn As As As As Zn Zn As As As As As As Zn Zn Zn Zn As As As As As As Zn Zn As As As As Zn Zn As As As As As As Zn Zn Zn Zn As As As As As As Zn Zn As As As As Zn Zn As As As As As As Zn Zn Zn Zn As As As As As As Zn Zn As As As As Zn Zn As As As As As As Zn Zn Zn Zn As As As As As As Zn Zn As As As As Zn Zn As As As As As As Zn Zn Zn Zn As As As As As As Zn Zn As As As As Zn Zn As As As As As As Zn Zn", "substrate_atoms": 120, "positions_from_the_learned_potential_A": [[3.0, 14.91, 6.88], [1.0, 11.79, 8.14], [1.0, 14.41, 8.54], [0.99, 8.28, 8.58], [2.98, 6.59, 9.04], [2.99, 11.04, 9.97], [1.0, 4.12, 10.0], [2.99, 2.0, 10.62], [3.0, 13.41, 10.98], [1.0, 0.18, 11.34], [2.99, 6.96, 11.63], [1.0, 10.4, 12.15], [0.99, 5.1, 12.38], [2.99, 2.97, 13.01], [1.0, 12.84, 13.03], [1.0, 0.63, 13.99], [2.99, 15.55, 14.15], [2.99, 9.5, 14.49], [2.99, 12.14, 14.87], [2.99, 6.31, 15.06], [1.0, 9.39, 16.28], [1.0, 3.56, 16.48], [1.0, 6.2, 16.86], [1.0, 0.15, 17.19], [2.99, 15.07, 17.36], [2.99, 2.85, 18.32], [1.0, 12.73, 18.34], [2.99, 10.6, 18.95], [2.99, 5.29, 19.23], [1.0, 8.78, 19.71], [2.99, 15.53, 19.99], [1.0, 2.3, 20.47], [1.0, 13.71, 20.75], [2.99, 11.58, 21.36], [1.0, 4.74, 21.38], [1.0, 9.23, 22.34], [2.99, 7.45, 22.51], [2.99, 1.4, 22.84], [2.99, 4.04, 23.22], [2.99, 14.92, 23.41], [1.0, 1.29, 24.64], [1.0, 12.16, 24.83], [1.0, 14.81, 25.21], [1.0, 8.76, 25.55], [2.99, 6.97, 25.71], [2.99, 11.46, 26.67], [0.96, 4.62, 26.79], [2.98, 2.52, 27.36], [2.97, 13.82, 27.8], [0.93, 0.61, 28.17], [2.97, 7.38, 28.4], [1.0, 10.83, 28.81], [0.95, 5.61, 29.18], [2.95, 3.47, 29.79], [1.08, 13.23, 29.94], [0.89, 0.99, 30.75], [2.92, 15.97, 31.04], [3.8, 8.99, 31.44], [3.11, 12.35, 31.54], [1.14, 8.54, 31.73], [6.99, 14.91, 6.88], [4.99, 11.79, 8.14], [4.99, 14.41, 8.54], [4.98, 8.28, 8.58], [6.97, 6.59, 9.04], [6.99, 11.04, 9.97], [4.99, 4.12, 10.0], [6.98, 2.0, 10.62], [6.99, 13.41, 10.98], [4.99, 0.18, 11.34], [6.98, 6.96, 11.63], [4.99, 10.4, 12.15], [4.98, 5.1, 12.38], [6.99, 2.97, 13.01], [4.99, 12.84, 13.03], [4.99, 0.63, 13.99], [6.99, 15.55, 14.15], [6.99, 9.5, 14.49], [6.99, 12.14, 14.87], [6.99, 6.31, 15.06], [4.99, 9.39, 16.28], [4.99, 3.56, 16.48], [4.99, 6.2, 16.86], [4.99, 0.15, 17.19], [6.99, 15.07, 17.36], [6.99, 2.85, 18.32], [4.99, 12.73, 18.34], [6.99, 10.6, 18.95], [6.99, 5.29, 19.23], [4.99, 8.78, 19.71], [6.99, 15.53, 19.99], [4.99, 2.3, 20.47], [4.99, 13.71, 20.75], [6.99, 11.58, 21.36], [4.99, 4.74, 21.38], [4.99, 9.23, 22.34], [6.99, 7.45, 22.51], [6.99, 1.4, 22.84], [6.99, 4.04, 23.22], [6.99, 14.92, 23.41], [4.99, 1.29, 24.64], [4.99, 12.16, 24.83], [4.99, 14.81, 25.21], [4.99, 8.76, 25.55], [6.99, 6.97, 25.71], [6.99, 11.46, 26.67], [4.94, 4.51, 26.62], [6.92, 2.46, 27.39], [7.01, 13.89, 27.6], [4.95, 0.61, 28.07], [6.95, 7.37, 28.39], [5.0, 10.87, 28.68], [4.89, 5.48, 29.13], [6.95, 3.41, 29.81], [5.04, 13.24, 29.77], [4.88, 1.08, 30.72], [6.85, 16.07, 31.3], [7.1, 9.82, 30.43], [6.98, 12.14, 31.62], [4.66, 6.6, 31.91], [5.4, 3.48, 57.36], [7.12, 16.01, 57.36], [4.76, 15.99, 57.92], [7.76, 3.46, 57.92], [4.36, 1.33, 56.56], [0.18, 5.51, 56.55], [4.39, 5.61, 56.51], [0.15, 1.43, 56.51], [2.26, 5.56, 55.22], [2.28, 1.38, 55.22], [6.22, 1.39, 54.93], [6.3, 5.57, 54.93], [2.3, 3.47, 53.96], [2.24, 16.0, 53.96], [6.28, 16.02, 53.67], [6.24, 3.48, 53.67], [4.13, 16.03, 52.39], [0.41, 3.5, 52.4], [4.15, 3.45, 52.36], [0.39, 15.99, 52.35], [3.64, 5.58, 51.12], [0.91, 1.4, 51.12], [3.42, 1.37, 51.07], [1.11, 5.55, 51.08], [5.11, 5.58, 49.16], [7.41, 1.4, 49.16], [4.89, 1.38, 49.11], [7.63, 5.55, 49.11], [4.38, 3.5, 47.88], [0.16, 16.03, 47.88], [4.4, 15.99, 47.84], [0.13, 3.45, 47.84], [2.26, 16.0, 46.52], [2.28, 3.47, 46.52], [6.23, 3.49, 46.29], [6.3, 16.02, 46.29], [2.3, 5.56, 45.26], [2.24, 1.38, 45.25], [6.27, 1.4, 45.03], [6.25, 5.58, 45.03], [4.13, 1.41, 43.7], [0.41, 5.59, 43.71], [4.15, 5.55, 43.67], [0.39, 1.37, 43.67], [3.64, 16.02, 42.43], [0.91, 3.49, 42.43], [3.42, 3.47, 42.39], [1.11, 16.0, 42.39], [5.11, 16.03, 40.47], [7.41, 3.49, 40.47], [4.89, 3.47, 40.42], [7.63, 16.0, 40.43], [4.38, 5.59, 39.19], [0.16, 1.41, 39.19], [4.4, 1.37, 39.15], [0.13, 5.55, 39.15], [2.27, 1.39, 37.84], [2.28, 5.52, 37.9], [6.22, 5.55, 37.6], [6.28, 1.41, 37.57], [2.35, 16.0, 36.59], [2.26, 3.48, 36.58], [6.25, 3.49, 36.28], [6.21, 16.03, 36.29], [4.13, 3.53, 34.97], [0.4, 16.01, 35.08], [4.15, 15.99, 34.89], [0.38, 3.58, 34.98], [3.7, 1.44, 33.67], [0.79, 5.63, 33.64], [3.26, 5.66, 33.75], [1.31, 1.44, 34.13], [5.4, 11.83, 57.36], [7.12, 7.65, 57.36], [4.76, 7.63, 57.92], [7.76, 11.81, 57.92], [4.36, 9.69, 56.56], [0.18, 13.87, 56.55], [4.39, 13.97, 56.51], [0.15, 9.79, 56.51], [2.26, 13.91, 55.22], [2.28, 9.73, 55.22], [6.22, 9.75, 54.93], [6.3, 13.93, 54.93], [2.3, 11.82, 53.96], [2.24, 7.65, 53.96], [6.28, 7.66, 53.67], [6.24, 11.84, 53.67], [4.13, 7.68, 52.39], [0.41, 11.85, 52.4], [4.15, 11.81, 52.36], [0.39, 7.63, 52.35], [3.64, 13.93, 51.12], [0.91, 9.76, 51.12], [3.42, 9.73, 51.07], [1.11, 13.91, 51.08], [5.11, 13.93, 49.16], [7.41, 9.76, 49.16], [4.89, 9.73, 49.11], [7.63, 13.91, 49.11], [4.38, 11.85, 47.88], [0.16, 7.68, 47.88], [4.4, 7.64, 47.84], [0.13, 11.81, 47.84], [2.26, 7.65, 46.52], [2.28, 11.82, 46.52], [6.23, 11.84, 46.29], [6.3, 7.67, 46.29], [2.3, 13.91, 45.26], [2.24, 9.74, 45.25], [6.27, 9.76, 45.03], [6.25, 13.93, 45.03], [4.13, 9.77, 43.7], [0.41, 13.94, 43.71], [4.15, 13.9, 43.67], [0.39, 9.73, 43.67], [3.64, 7.67, 42.43], [0.91, 11.85, 42.43], [3.42, 11.82, 42.39], [1.11, 7.64, 42.39], [5.11, 7.67, 40.47], [7.41, 11.85, 40.47], [4.89, 11.82, 40.42], [7.63, 7.64, 40.43], [4.38, 13.94, 39.19], [0.16, 9.77, 39.19], [4.4, 9.73, 39.15], [0.13, 13.9, 39.15], [2.25, 9.78, 37.88], [2.29, 13.92, 37.86], [6.22, 13.94, 37.58], [6.3, 9.77, 37.59], [2.25, 7.64, 36.75], [2.28, 11.85, 36.58], [6.31, 11.86, 36.32], [6.24, 7.65, 36.4], [4.19, 11.89, 35.02], [0.38, 7.57, 35.16], [4.1, 7.61, 35.18], [0.4, 11.89, 34.98], [3.51, 9.69, 34.03], [0.73, 14.02, 33.68], [3.17, 13.9, 33.62], [1.03, 9.67, 33.96]], "relaxed_positions_A": [[3.0, 14.91, 6.88], [1.0, 11.79, 8.14], [1.0, 14.41, 8.54], [0.99, 8.28, 8.58], [2.98, 6.59, 9.04], [2.99, 11.04, 9.97], [1.0, 4.12, 10.0], [2.99, 2.0, 10.62], [3.0, 13.41, 10.98], [1.0, 0.18, 11.34], [2.99, 6.96, 11.63], [1.0, 10.4, 12.15], [0.99, 5.1, 12.38], [2.99, 2.97, 13.01], [1.0, 12.84, 13.03], [1.0, 0.63, 13.99], [2.99, 15.55, 14.15], [2.99, 9.5, 14.49], [2.99, 12.14, 14.87], [2.99, 6.31, 15.06], [1.0, 9.39, 16.28], [1.0, 3.56, 16.48], [1.0, 6.2, 16.86], [1.0, 0.15, 17.19], [2.99, 15.07, 17.36], [2.99, 2.85, 18.32], [1.0, 12.73, 18.34], [2.99, 10.6, 18.95], [2.99, 5.29, 19.23], [1.0, 8.78, 19.71], [2.99, 15.53, 19.99], [1.0, 2.3, 20.47], [1.0, 13.71, 20.75], [2.99, 11.58, 21.36], [1.0, 4.74, 21.38], [1.0, 9.23, 22.34], [2.99, 7.45, 22.51], [2.99, 1.4, 22.84], [2.99, 4.04, 23.22], [2.99, 14.92, 23.41], [1.0, 1.29, 24.64], [1.0, 12.16, 24.83], [1.0, 14.81, 25.21], [1.0, 8.76, 25.55], [2.99, 6.97, 25.71], [2.99, 11.46, 26.67], [0.95, 4.65, 26.77], [3.02, 2.54, 27.35], [2.94, 13.8, 27.82], [0.91, 0.61, 28.21], [2.96, 7.42, 28.37], [0.98, 10.84, 28.83], [0.94, 5.63, 29.16], [2.93, 3.51, 29.77], [1.08, 13.23, 30.04], [0.86, 0.99, 30.78], [2.89, 15.96, 31.04], [3.79, 9.0, 31.47], [3.11, 12.36, 31.54], [1.18, 8.53, 31.71], [6.99, 14.91, 6.88], [4.99, 11.79, 8.14], [4.99, 14.41, 8.54], [4.98, 8.28, 8.58], [6.97, 6.59, 9.04], [6.99, 11.04, 9.97], [4.99, 4.12, 10.0], [6.98, 2.0, 10.62], [6.99, 13.41, 10.98], [4.99, 0.18, 11.34], [6.98, 6.96, 11.63], [4.99, 10.4, 12.15], [4.98, 5.1, 12.38], [6.99, 2.97, 13.01], [4.99, 12.84, 13.03], [4.99, 0.63, 13.99], [6.99, 15.55, 14.15], [6.99, 9.5, 14.49], [6.99, 12.14, 14.87], [6.99, 6.31, 15.06], [4.99, 9.39, 16.28], [4.99, 3.56, 16.48], [4.99, 6.2, 16.86], [4.99, 0.15, 17.19], [6.99, 15.07, 17.36], [6.99, 2.85, 18.32], [4.99, 12.73, 18.34], [6.99, 10.6, 18.95], [6.99, 5.29, 19.23], [4.99, 8.78, 19.71], [6.99, 15.53, 19.99], [4.99, 2.3, 20.47], [4.99, 13.71, 20.75], [6.99, 11.58, 21.36], [4.99, 4.74, 21.38], [4.99, 9.23, 22.34], [6.99, 7.45, 22.51], [6.99, 1.4, 22.84], [6.99, 4.04, 23.22], [6.99, 14.92, 23.41], [4.99, 1.29, 24.64], [4.99, 12.16, 24.83], [4.99, 14.81, 25.21], [4.99, 8.76, 25.55], [6.99, 6.97, 25.71], [6.99, 11.46, 26.67], [4.92, 4.5, 26.58], [6.92, 2.45, 27.42], [7.0, 13.89, 27.57], [4.93, 0.64, 28.1], [6.93, 7.41, 28.35], [5.01, 10.87, 28.67], [4.87, 5.52, 29.1], [6.95, 3.45, 29.82], [5.03, 13.23, 29.78], [4.84, 1.08, 30.82], [6.82, 16.07, 31.34], [7.12, 9.8, 30.42], [6.97, 12.12, 31.64], [4.62, 6.6, 31.86], [5.41, 3.46, 57.39], [7.13, 16.0, 57.39], [4.77, 15.97, 57.95], [7.77, 3.45, 57.94], [4.37, 1.32, 56.58], [0.19, 5.5, 56.58], [4.4, 5.6, 56.54], [0.16, 1.42, 56.54], [2.27, 5.55, 55.24], [2.29, 1.37, 55.25], [6.23, 1.38, 54.96], [6.31, 5.56, 54.96], [2.31, 3.46, 53.99], [2.25, 15.99, 53.99], [6.29, 16.01, 53.7], [6.25, 3.47, 53.7], [4.14, 16.02, 52.42], [0.42, 3.48, 52.42], [4.16, 3.44, 52.38], [0.4, 15.98, 52.38], [3.65, 5.56, 51.15], [0.92, 1.39, 51.15], [3.43, 1.36, 51.1], [1.12, 5.54, 51.1], [5.12, 5.57, 49.19], [7.42, 1.39, 49.19], [4.91, 1.36, 49.14], [7.64, 5.54, 49.14], [4.39, 3.48, 47.91], [0.17, 16.02, 47.91], [4.41, 15.98, 47.87], [0.15, 3.44, 47.87], [2.27, 15.99, 46.54], [2.29, 3.46, 46.54], [6.24, 3.47, 46.32], [6.31, 16.01, 46.32], [2.31, 5.55, 45.29], [2.25, 1.37, 45.28], [6.28, 1.39, 45.06], [6.26, 5.56, 45.06], [4.14, 1.4, 43.73], [0.42, 5.58, 43.73], [4.16, 5.53, 43.7], [0.4, 1.36, 43.69], [3.65, 16.01, 42.46], [0.92, 3.48, 42.46], [3.43, 3.45, 42.41], [1.12, 15.99, 42.42], [5.12, 16.01, 40.5], [7.42, 3.48, 40.5], [4.91, 3.46, 40.45], [7.64, 15.99, 40.45], [4.39, 5.58, 39.22], [0.17, 1.4, 39.22], [4.41, 1.36, 39.18], [0.15, 5.53, 39.18], [2.29, 1.38, 37.84], [2.29, 5.5, 37.89], [6.23, 5.53, 37.64], [6.3, 1.4, 37.61], [2.36, 16.0, 36.56], [2.27, 3.47, 36.54], [6.27, 3.47, 36.31], [6.24, 16.03, 36.34], [4.16, 3.51, 34.96], [0.41, 16.0, 35.07], [4.18, 16.0, 34.9], [0.39, 3.58, 34.95], [3.72, 1.42, 33.66], [0.81, 5.62, 33.61], [3.29, 5.66, 33.78], [1.28, 1.42, 34.07], [5.41, 11.82, 57.39], [7.13, 7.64, 57.39], [4.77, 7.62, 57.95], [7.77, 11.8, 57.94], [4.37, 9.67, 56.58], [0.19, 13.86, 56.58], [4.4, 13.95, 56.54], [0.16, 9.77, 56.54], [2.27, 13.9, 55.24], [2.29, 9.72, 55.25], [6.23, 9.74, 54.96], [6.31, 13.91, 54.96], [2.31, 11.81, 53.99], [2.25, 7.64, 53.99], [6.29, 7.65, 53.7], [6.25, 11.83, 53.7], [4.14, 7.66, 52.42], [0.42, 11.84, 52.42], [4.16, 11.8, 52.38], [0.4, 7.62, 52.38], [3.65, 13.92, 51.15], [0.92, 9.74, 51.15], [3.43, 9.72, 51.1], [1.12, 13.89, 51.1], [5.12, 13.92, 49.19], [7.42, 9.74, 49.19], [4.91, 9.72, 49.14], [7.64, 13.89, 49.14], [4.39, 11.84, 47.91], [0.17, 7.66, 47.91], [4.41, 7.62, 47.87], [0.15, 11.8, 47.87], [2.27, 7.64, 46.54], [2.29, 11.81, 46.54], [6.24, 11.83, 46.32], [6.31, 7.65, 46.32], [2.31, 13.9, 45.29], [2.25, 9.72, 45.28], [6.28, 9.74, 45.06], [6.26, 13.92, 45.06], [4.14, 9.76, 43.73], [0.42, 13.93, 43.73], [4.16, 13.89, 43.7], [0.4, 9.71, 43.69], [3.65, 7.66, 42.46], [0.92, 11.84, 42.46], [3.43, 11.81, 42.41], [1.12, 7.63, 42.42], [5.12, 7.66, 40.5], [7.42, 11.84, 40.5], [4.91, 11.81, 40.45], [7.64, 7.63, 40.45], [4.39, 13.93, 39.22], [0.17, 9.76, 39.22], [4.41, 9.72, 39.18], [0.15, 13.89, 39.18], [2.27, 9.77, 37.88], [2.29, 13.92, 37.85], [6.23, 13.93, 37.62], [6.32, 9.75, 37.63], [2.24, 7.63, 36.73], [2.27, 11.83, 36.56], [6.33, 11.84, 36.37], [6.26, 7.63, 36.46], [4.21, 11.88, 35.04], [0.37, 7.54, 35.15], [4.12, 7.59, 35.22], [0.4, 11.89, 34.97], [3.52, 9.68, 34.08], [0.78, 14.01, 33.67], [3.22, 13.89, 33.72], [1.03, 9.65, 34.0]], "largest_force_eV_per_A": 0.025}, "notes_on_the_results": {"warnings": ["The joined cell has rearranged, moving an atom of Se in Sb₂Se₃ by 3.5 Å, and another search could end elsewhere."]}, "run_times": ["structure search with the learned potential PET-MAD and D3 (264 atoms): 660 s on 16 vCPUs (AMD EPYC).", "r²SCAN+rVV10 potentials and edges of a bulk crystal in our DFT code, 2 runs (20 to 24 atoms): 14 to 27 s each on 16 vCPUs (AMD EPYC).", "HSE06 band edges of a bulk crystal in our DFT code (20 atoms): 43 s on 16 vCPUs (AMD EPYC).", "HSE06 band edges of a bulk crystal in our DFT code (24 atoms): 10 s on 60 vCPUs (AMD EPYC).", "r²SCAN+rVV10 relaxation of a slab in our DFT code (264 atoms): 808 s on 60 vCPUs (Intel Xeon).", "r²SCAN+rVV10 single point of a slab in our DFT code (264 atoms): 409 s on 60 vCPUs (Intel Xeon).", "r²SCAN+rVV10 relaxation of a slab in our DFT code, 2 runs (120 to 144 atoms): 271 to 379 s each on 16 vCPUs (AMD EPYC).", "r²SCAN+rVV10 single point of a slab in our DFT code, 2 runs (120 to 144 atoms): 298 to 313 s each on 16 vCPUs (AMD EPYC).", "r²SCAN+rVV10 relaxation of a slab in our DFT code, with no result as it stopped with an error, 2 runs: 389 to 816 s each on 16 vCPUs (AMD EPYC, Intel Xeon)."]}